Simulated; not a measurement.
{"property": "nucleation of a metal on a surface: a small cluster, flat against heaped", "metal": "In", "atoms": 2, "substrate": "Ru(0001), with a full layer of H in fcc hollows", "series": ["In clusters on Ru(0001), with a full layer of H in fcc hollows, by the number of atoms", "Clusters of 2 atoms on Ru(0001), with a full layer of H in fcc hollows, by the metal", "Clusters of 2 In atoms, by the substrate"], "slab": "The slab was cut from the bulk crystal, with 4 atomic layers. The lowest 2 are held at the bulk's places. Its cell has 80 atoms.", "method": "Plane-wave PAW DFT, with a dipole correction, a 3×3 k-mesh and 0.15 eV of Gaussian smearing, from which the energies are extrapolated to none. r²SCAN+rVV10 (cutoff 510 eV) chose the structures. RPBE (510 eV) and PBEsol (510 eV) relaxed those again wherever they give a value, with no wider search. All are on r²SCAN+rVV10's lattice. In the DFT code each final energy had a search for lower electronic states with collinear spins, which doesn't try every magnetic order. There is no spin–orbit, zero-point or thermal term, and no vibrations were calculated. The free atom is in each method's lowest state, which needn't be the real atom's.", "search": "The learned potentials PET-MAD-S v1.6.0 and PET-OMat-S v1.0.0 (with D3) and a third one relaxed 350 random, grown and altered starts, and any that split or came within 4.3 Å of its periodic image was dropped. r²SCAN+rVV10 at 450 eV on a 2×2 k-mesh shifted off Γ began to relax 9 of their low structures, and went on with 4, of which 2 had the full settings. A potential also chose some of the relaxations' steps, but every structure here ends on DFT's own forces (at most 0.06 eV/Å, or 0.08 in the other relaxed methods).", "definitions": "A cluster is heaped if an atom sits on top of others, or stands over 1.2 Å above one and clearly further from the slab, so an upright one counts. Any other is called flat, and can be tilted, puckered or even three-dimensional. Either may be a saddle. One under which a bond of the slab has parted counts apart, as reacted. Reactions, alloying and defects weren't searched for. But for their difference, the energies are of the lower of flat and heaped, and a positive binding is a gain.", "known_errors": "This method missed our own marks against measurements. In r²SCAN+rVV10, dimers' binding on metals had a median error of 47% (0.09 eV; always guessing the measured median gives 34%), too strong in 6 of 14, with the right sign in 10 of 11 changes over 0.1 eV. Lone atoms' binding, nearly all on metals, had a median error of 26% (0.53 eV; always guessing the measured median gives 15%), too strong in 21 of 26, with the right sign in 48 of 62 changes over 0.1 eV. Whether the flat cluster of six is the lower gave the observed wetting in 50 of 59 pairs, and wrongly said 'wets' in 9 and 'does not wet' in 0, while guessing that metals alone are wetted gets 50. No nitride, silica or passivated face was among these. A search of twice the effort from another seed, on 25 random pairs of this sort, ended over 0.1 eV lower for 8 of 129 structures and as much higher for 1 (by at most 1.2 eV, or 11% of that one's binding against free atoms). It found 6 forms that the first hadn't, and missed 3. With a denser mesh (and a metal one layer thicker) or a wider sheet, the binding per atom of 12 clusters of four against free atoms moved by at most 0.09 eV (2%). Heaped less flat moved by at most 0.11 eV (10% of its mean size), but for one case whose new search missed the lowest heap, by 2.0 eV.", "energies_eV": {"binding per atom, against lone adatoms": {"r²SCAN+rVV10": 0.02, "RPBE": -0.04, "PBEsol": 0.04}, "binding of the last atom, against a lone adatom": {"r²SCAN+rVV10": 0.04, "RPBE": -0.08, "PBEsol": 0.07}, "binding per atom, against free atoms": {"r²SCAN+rVV10": 2.58, "RPBE": 1.86, "PBEsol": 2.59}}, "agreement_on_the_sign": {"binding per atom, against lone adatoms": "too close to tell, as a value is within 0.04 eV of zero"}, "forms_not_found": {"heaped": "Of the heaped structures that r²SCAN+rVV10 followed, 1 became flat."}, "structures_in_r²SCAN+rVV10": {"surface_cell_ang": [[10.79, 0.0], [-5.39, 9.34]], "flat": {"shape": "a line", "raised_atoms": 0, "distances_between_neighbours_ang": [3.26], "each_atom's_nearest_in_the_slab_ang": ["H 2.27, H 2.30, H 2.53", "H 2.27, H 2.30, H 2.53"], "heights_over_the_clean_slab's_highest_atom_but_H_ang": [2.74, 2.74], "largest_move_of_a_slab_atom_but_H_ang": 0.03, "bader_charge_e": 0.95, "atoms'_Hirshfeld_moments_muB": [0.0, 0.0], "moment_of_the_cell_muB": 0.0, "work_function_eV": 4.43, "binding_within_the_cluster_lifted_off_and_frozen_eV": 1.36, "binding_of_that_frozen_cluster_to_the_slab_eV": 3.8, "distance_to_its_periodic_image_ang": 7.5, "atoms_from_its_middle_ang": ["In 0.81 1.41 0.00", "In -0.81 -1.41 0.00"], "nearest_slab_atoms_ang": ["H -0.55 -2.84 -1.74", "H 2.18 1.90 -1.74", "H -0.63 1.90 -1.72", "H -1.96 -0.41 -1.72", "H 0.81 -0.47 -1.69", "Ru 0.76 2.68 -2.72", "Ru -1.95 -2.01 -2.72", "Ru 0.78 -2.02 -2.73", "Ru 2.13 0.32 -2.73", "Ru -0.58 0.33 -2.72", "H 0.77 4.21 -1.69", "H -3.26 -2.78 -1.69"]}}, "lone_adatom": {"binding_against_the_free_atom_eV": {"r²SCAN+rVV10": 2.56, "RPBE": 1.9, "PBEsol": 2.56}, "in_r²SCAN+rVV10": {"each_atom's_nearest_in_the_slab_ang": ["H 2.36, H 2.37, H 2.37"], "heights_over_the_clean_slab's_highest_atom_but_H_ang": [2.76], "largest_move_of_a_slab_atom_but_H_ang": 0.02, "bader_charge_e": 0.55, "atoms'_Hirshfeld_moments_muB": [0.0], "moment_of_the_cell_muB": 0.0, "work_function_eV": 4.59}}, "free_atom's_unpaired_electrons": {"r²SCAN+rVV10": 1.0, "RPBE": 1.0, "PBEsol": 1.0}, "clean_slab_in_r²SCAN+rVV10": {"work_function_eV": 5.06}, "run_times": ["relaxations with a learned potential, and not DFT, 5 runs (81 to 82 atoms): 1 to 8 s each on one shared H100.", "search for a cluster's structures on the learned potential PET-MAD-S v1.6.0, 2 runs (81 to 82 atoms): 91 to 404 s each on 8 vCPUs (AMD EPYC, Intel Xeon).", "search for a cluster's structures on the learned potential PET-OMat-S v1.0.0, 2 runs (81 to 82 atoms): 63 to 369 s each on 8 vCPUs (AMD EPYC, Intel Xeon).", "r²SCAN+rVV10 points of a first look at a cluster, in the DFT code, 6 runs (81 to 82 atoms): 90 to 413 s each on 8 vCPUs (AMD EPYC, Intel Xeon).", "r²SCAN+rVV10 points of a first look at a cluster (first steps chosen on PET-MAD-S v1.6.0, corrected to them), in the DFT code, 8 runs (81 to 82 atoms): 70 to 414 s each on 8 vCPUs (AMD EPYC, Intel Xeon).", "r²SCAN+rVV10 points of a first look at a cluster (first steps chosen on PET-OMat-S v1.0.0, corrected to them), in the DFT code, 9 runs (81 to 82 atoms): 79 to 341 s each on 8 vCPUs (AMD EPYC, AMD EPYC 9755, Intel Xeon).", "r²SCAN+rVV10 points that relax a cluster (first steps chosen on PET-OMat-S v1.0.0, corrected to them), in the DFT code, 3 runs (81 to 82 atoms): 44 to 214 s each on 8 vCPUs (AMD EPYC, Intel Xeon).", "r²SCAN+rVV10 points that relax a cluster, with the search for lower states (first steps chosen on PET-MAD-S v1.6.0, corrected to them), in the DFT code (82 atoms): 1,036 s on 16 vCPUs (Intel Xeon).", "r²SCAN+rVV10 points that relax a cluster, with the search for lower states, in the DFT code (82 atoms): 1,447 s on 16 vCPUs (Intel Xeon).", "RPBE points that relax a cluster, with the search for lower states (first steps chosen on PET-MAD-S v1.6.0, corrected to them), in the DFT code (82 atoms): 655 s on 16 vCPUs (Intel Xeon).", "PBEsol points that relax a cluster, with the search for lower states (first steps chosen on PET-MAD-S v1.6.0, corrected to them), in the DFT code (82 atoms): 388 s on 16 vCPUs (AMD EPYC).", "r²SCAN+rVV10 single points of a cluster lifted off its slab, with the search for lower states, in the DFT code (2 atoms): 115 s on 8 vCPUs (AMD EPYC).", "r²SCAN+rVV10 relaxation of a clean slab (80 atoms): 507 s on 16 vCPUs (AMD EPYC).", "test of whether clusters break a slab's bonds, on the learned potential PET-MAD-S v1.6.0 (84 atoms): 75 s on 4 vCPUs (Intel Xeon).", "test of whether clusters break a slab's bonds, on the learned potential PET-OMat-S v1.0.0 (84 atoms): 76 s on 4 vCPUs (Intel Xeon).", "drawing of a cluster's random starts, 14 runs (81 to 86 atoms): 2 to 8 s each on 4 vCPUs (Intel Xeon).", "r²SCAN+rVV10 points that relax a cluster, with the search for lower states (first steps chosen on PET-OMat-S v1.0.0, corrected to them), in the DFT code, 4 runs (81 atoms): 802 to 1,788 s each on 16 vCPUs (Intel Xeon).", "RPBE relaxation of a clean slab, 2 runs (80 atoms): 26 to 483 s each on 16 vCPUs (AMD EPYC).", "RPBE points that relax a cluster, with the search for lower states (first steps chosen on PET-OMat-S v1.0.0, corrected to them), in the DFT code, 2 runs (81 atoms): 728 to 793 s each on 16 vCPUs (Intel Xeon).", "PBEsol relaxation of a clean slab, 2 runs (80 atoms): 29 to 568 s each on 16 vCPUs (AMD EPYC).", "PBEsol points that relax a cluster, with the search for lower states (first steps chosen on PET-OMat-S v1.0.0, corrected to them), in the DFT code, 2 runs (81 atoms): 373 to 659 s each on 16 vCPUs (Intel Xeon).", "r²SCAN+rVV10 single point of a clean slab, with the search for lower states, in the DFT code (80 atoms): 492 s on 16 vCPUs (AMD EPYC).", "r²SCAN+rVV10 states of a free atom in the DFT code (1 atoms): 201 s on 8 vCPUs (AMD EPYC).", "RPBE single point of a clean slab, with the search for lower states, in the DFT code (80 atoms): 256 s on 16 vCPUs (AMD EPYC).", "RPBE states of a free atom in the DFT code (1 atoms): 85 s on 8 vCPUs (Intel Xeon).", "PBEsol single point of a clean slab, with the search for lower states, in the DFT code (80 atoms): 253 s on 16 vCPUs (AMD EPYC).", "PBEsol states of a free atom in the DFT code (1 atoms): 118 s on 8 vCPUs (AMD EPYC)."]}